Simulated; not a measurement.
{"property": "segregation of a dopant, solute or vacancy to a planar fault", "host": "GaAs", "host_structure": "zinc-blende", "fault": "coherent twin boundary on (1 1 1)", "guest": "Ge on a site of Ga, at a charge of +1", "series": ["Guests on sites of Ga at the coherent twin boundary on (1 1 1) in zinc-blende GaAs"], "definition": "A segregation energy is that of the cell with the guest at a site, less that with it at the reference, 7.8 Å from the fault's middle. A negative one means that the fault binds the guest. The twin is a rotated one, which keeps the crystal's polarity. The cell has a uniform background of opposite charge, and no free carriers. The record is for this charge alone, which needn't be the stable one. The fault is polar: in r²SCAN an electron's potential energy steps by +0.001 eV across it, as the height rises towards the cation face. So a positive guest lies 0.001 eV higher anywhere below the fault, until free carriers screen the step. Its energies are shifted to count from the crystal on the other side, with the repeated cell's own field taken out. Every method takes r²SCAN's step, so they agree more than they otherwise would. ", "method": "r²SCAN in VASP 6.6.1, with plane waves and PAW, in a fixed periodic cell of 240 sites, in which the faults lie 16 Å apart and the guest 13.9 Å from its images. The learned potential PET-MAD, which knows no charge, relaxed 20 starts, with the guest or its neighbours pushed off each site. r²SCAN relaxed every atom, from each ideal site, shaken and without symmetry. It took the PAW files As, Ga and Ge_d, and our own optimiser moved the atoms. Any Bader charges are critic2's, on VASP's grid, and any moments are within the PAW spheres. The plane waves had a cutoff of 390 eV, with Gaussian smearing of 0.01 eV, and energies are taken to zero width. The k-mesh was 2×2×1, shifted off Γ. Each final structure was run with and without spin, unless it had closed shells and a gap of over 0.4 eV, and the lower state kept. HSE06 and PBEsol repeated the main sites as single points on r²SCAN's structures, at 390 and 390 eV. The structures were scaled by 1.002 for PBEsol, which brings the pure host to that functional's own volume. HSE06 began from r²SCAN's spin, at the one k-point (¼, ¼, ¼) and with a coarser grid for the orbitals, and its energies add r²SCAN's change from those to its own mesh and grid. There is no spin–orbit coupling, and no vibration or temperature. Neighbours are listed out to 3.00 Å, or to 1.22 times the nearest one's distance if that is more. The clean fault's and the perfect crystal's values are from smaller cells, with their own meshes and cutoffs. VASP's warning BRMIX is harmless where it comes from starting a charged cell with neutral atoms' densities.", "known_errors": "No segregation energy has been checked against a measurement. Wider or longer cells moved ten guests' energies by 0.003 eV (3%) on average, and at most by 0.019. A search with about three times the starts, and harder shakes, changed one of 32 cases drawn at random by over 0.01 eV: an interstitial H, by 0.08. None of those guests had a lone pair. Any checks and tests that are quoted were made in another program, our DFT code, on like cells. On 33 cases in semiconductors, the two programs' segregation energies differed on average by 0.005 eV (2%) in r²SCAN and 0.004 (2%) in HSE06, and at most by 0.04 of 1.5 eV.", "segregation_energy_on_the_site_nearest_the_fault's_middle_eV": {"r2SCAN": -0.007, "HSE06": -0.003, "PBEsol": -0.009}, "agreement": "Every method is within 0.01 of zero.", "lowest_site_near_the_fault": {"height_ang": 2.05, "segregation_energy_eV": {"r2SCAN": -0.008, "HSE06": -0.006, "PBEsol": -0.008}}, "sites": [{"height_ang": -1.23, "segregation_energy_eV": {"r2SCAN": -0.007, "HSE06": -0.003, "PBEsol": -0.009}, "r2SCAN": {"without_the_guest": {"stacking": "hexagonal", "neighbours_ang": "3 As at 2.458, 1 As at 2.469"}, "neighbours_ang": "3 As at 2.463, 1 As at 2.473", "move_off_the_site_ang": 0.0, "bader_charge_e": 0.5, "gap_on_a_mesh_that_misses_the_band_edges_eV": 1.33}}, {"height_ang": 2.05, "segregation_energy_eV": {"r2SCAN": -0.008, "HSE06": -0.006, "PBEsol": -0.008}, "r2SCAN": {"without_the_guest": {"stacking": "cubic", "neighbours_ang": "4 As at 2.455"}, "neighbours_ang": "4 As at 2.458", "move_off_the_site_ang": 0.01, "bader_charge_e": 0.5, "gap_on_a_mesh_that_misses_the_band_edges_eV": 1.3}}, {"height_ang": -4.51, "segregation_energy_eV": {"r2SCAN": 0.003}, "r2SCAN": {"without_the_guest": {"stacking": "cubic", "neighbours_ang": "4 As at 2.456"}, "neighbours_ang": "3 As at 2.459, 1 As at 2.462", "move_off_the_site_ang": 0.01, "bader_charge_e": 0.5, "gap_on_a_mesh_that_misses_the_band_edges_eV": 1.37}}, {"height_ang": 5.33, "segregation_energy_eV": {"r2SCAN": -0.002}, "r2SCAN": {"without_the_guest": {"stacking": "cubic", "neighbours_ang": "4 As at 2.456"}, "neighbours_ang": "4 As at 2.461", "move_off_the_site_ang": 0.01, "bader_charge_e": 0.5, "gap_on_a_mesh_that_misses_the_band_edges_eV": 1.37}}, {"height_ang": -7.79, "role": "the reference", "stands_at_eV": 0.001, "r2SCAN": {"without_the_guest": {"stacking": "cubic", "neighbours_ang": "4 As at 2.456"}, "neighbours_ang": "4 As at 2.461", "move_off_the_site_ang": 0.01, "bader_charge_e": 0.5, "gap_on_a_mesh_that_misses_the_band_edges_eV": 1.37}}], "clean_fault_r2SCAN": {"energy_mJ_per_m2": 24.1, "expansion_along_the_normal_ang": 0.014, "volume_for_each_site_ang3": 22.83}, "perfect_crystal_r2SCAN": {"space_group": "F-43m (216)", "unstrained_cell_to_which_the_indices_refer": {"a_ang": 5.672, "b_ang": 5.672, "c_ang": 5.672, "alpha": 90.0, "beta": 90.0, "gamma": 90.0}, "bulk_modulus_at_fixed_shape_and_sites_GPa": 74, "unstrained_gap_on_its_own_denser_mesh_eV": 0.98}, "structures_r2SCAN": {"about": "The atoms are those nearest the guest, in Å from it, with z along the fault's normal.", "cell_ang": [[12.032, -6.947, 0.0], [0.0, 13.893, 0.0], [0.0, 0.0, 32.775]], "at_a_height_of_-1.23_ang": ["Ge 0.000 0.000 0.000", "As 2.009 1.159 -0.826", "As 0.000 -2.320 -0.826", "As -2.010 1.159 -0.827", "As -0.002 -0.001 2.473", "Ga 1.989 3.499 0.022", "Ga 4.025 -0.028 0.022", "Ga -2.036 -3.473 0.022", "Ga -1.991 3.498 0.022", "Ga 2.035 -3.474 0.022", "Ga -4.026 -0.027 0.022", "Ga 1.990 1.149 -3.312", "Ga -0.001 -2.300 -3.312", "Ga -1.992 1.149 -3.312", "Ga 2.031 1.172 3.289", "Ga -2.035 1.173 3.289", "Ga -0.001 -2.349 3.289"], "at_the_reference": ["Ge 0.000 0.000 0.000", "As -0.001 -0.001 2.458", "As 2.008 1.158 -0.825", "As 0.000 -2.320 -0.825", "As -2.010 1.159 -0.825", "Ga 1.989 3.498 0.017", "Ga 4.025 -0.027 0.017", "Ga -2.036 -3.473 0.017", "Ga 2.035 -3.473 0.017", "Ga -4.026 -0.027 0.016", "Ga -1.991 3.499 0.017", "Ga -0.001 2.348 3.272", "Ga -2.034 -1.174 3.272", "Ga 2.034 -1.175 3.272", "Ga 1.990 1.149 -3.312", "Ga -0.001 -2.299 -3.312", "Ga -1.992 1.149 -3.312"]}, "run_times": ["r²SCAN relaxation of the perfect crystal, in VASP (2 atoms): 119 s on 16 vCPUs (AMD EPYC).", "r²SCAN relaxation of a fault, with single points of it and of the perfect crystal, in VASP, 2 runs (20 to 44 atoms): 1,407 to 1,869 s each on 32 vCPUs (AMD EPYC).", "a search of a guest's sites and forms on the learned potential PET-MAD (240 atoms): 96 s on 16 vCPUs (AMD EPYC).", "r²SCAN runs of the wide cell without a guest, in VASP, 2 runs (240 atoms): 1,008 to 3,618 s each on 32 vCPUs (AMD EPYC).", "r²SCAN relaxation and single point of a guest at one site, in VASP, 5 runs (240 atoms): 1,969 to 3,484 s each on 32 vCPUs (AMD EPYC, Intel Xeon).", "HSE06 single points on r²SCAN's structures, in VASP, 3 runs (240 atoms): 5,082 to 6,762 s each on 32 vCPUs (AMD EPYC, Intel Xeon).", "PBEsol search for the perfect crystal's volume, in VASP (2 atoms): 22 s on 16 vCPUs (Intel Xeon).", "PBEsol single points on r²SCAN's structures, in VASP, 3 runs (240 atoms): 476 to 560 s each on 32 vCPUs (AMD EPYC)."]}